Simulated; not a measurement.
{"material": "amorphous Sr₄₈Si₄₃Y₉ oxynitride with 20% N", "family": "silicate, aluminate and oxynitride glasses", "design": {"Al": 0, "Mg": 0, "Sr": 48, "La": 0, "Y": 9, "Sc": 0, "Ta": 0, "Ti": 0, "nitrogen": 20}, "nominal_atomic_percent": {"Sr": 20.5, "Si": 18.37, "Y": 3.85, "O": 45.83, "N": 11.46}, "method": "One small cell of this glass, which a learned potential quenched from the melt. r²SCAN in the DFT code relaxed the atoms without spin, in a cell whose volume the potential had set, and HSE06 was run on the result. A gap lies between a cell's highest filled and lowest empty levels at Γ, so tail and defect states count. The formation energy is from the elements' crystals and O₂ and N₂ molecules, with no correction. The quench is many orders of magnitude faster than any real melt's, and the glass has no hydrogen or pores, so a deposited film may be denser or lighter. This composition may crystallise, unmix or lose nitrogen when it is really melted.", "check_against_measurements": "None of these values has been checked against measurements.", "atoms_in_the_cell": {"N": 9, "O": 37, "Si": 15, "Sr": 16, "Y": 3}, "shows_crystalline_order": false, "formation_energy_ev_per_atom": -2.786, "r2scan_gap_ev": 3.145, "hse06_gap_ev": 4.019, "relaxation": {"converged": true, "steps": 8, "energy_change_ev": -0.117, "largest_force_left_ev_per_angstrom": 0.018}, "structure_from_the_learned_potential": {"cubic_cell_side_angstrom": 10.659, "positions_angstrom": {"N": [[1.54, 1.618, 0.676], [9.523, 4.624, 1.024], [9.404, 1.909, 1.703], [6.325, 3.495, 0.228], [1.421, 0.321, 7.923], [9.73, 9.449, 8.29], [9.649, 3.909, 3.847], [0.163, 10.09, 5.539], [7.371, 3.79, 2.758]], "O": [[1.681, 4.858, 0.377], [10.496, 4.848, 9.127], [4.318, 4.288, 9.088], [7.928, 6.882, 8.275], [3.603, 2.458, 6.806], [3.698, 7.502, 4.597], [9.758, 8.67, 3.446], [2.173, 4.679, 6.843], [10.531, 6.885, 0.142], [3.573, 9.489, 7.259], [1.68, 8.757, 3.541], [4.103, 1.877, 10.137], [8.029, 0.565, 9.542], [7.558, 10.047, 4.623], [0.416, 0.188, 2.843], [7.337, 7.418, 2.418], [7.559, 2.991, 5.497], [4.974, 2.307, 2.424], [5.652, 7.52, 9.549], [8.161, 8.95, 0.061], [2.126, 3.229, 4.741], [10.592, 6.676, 6.4], [7.718, 5.597, 4.947], [6.133, 10.606, 1.873], [3.067, 7.263, 1.978], [3.036, 10.191, 9.925], [5.642, 6.974, 6.875], [1.481, 6.09, 3.795], [9.67, 1.318, 7.044], [4.809, 4.787, 2.023], [6.25, 2.531, 8.473], [6.618, 9.224, 7.693], [4.46, 0.283, 4.081], [10.26, 10.391, 0.306], [3.651, 0.217, 1.563], [1.846, 8.19, 8.798], [4.411, 4.647, 5.393]], "Si": [[4.874, 0.666, 2.59], [2.412, 9.72, 8.394], [9.054, 9.99, 9.797], [2.524, 7.333, 3.495], [7.984, 4.091, 4.379], [0.093, 0.983, 1.345], [3.199, 3.726, 5.919], [6.466, 7.648, 8.12], [5.907, 3.576, 1.843], [0.339, 9.579, 3.965], [5.254, 3.071, 9.647], [10.576, 10.61, 7.234], [2.983, 0.901, 0.243], [0.125, 5.226, 0.053], [9.088, 3.483, 2.202]], "Sr": [[6.216, 4.537, 6.976], [1.485, 8.694, 0.745], [5.317, 9.229, 5.513], [5.627, 6.202, 3.759], [2.013, 3.087, 8.792], [5.828, 10.06, 10.074], [8.687, 8.2, 5.867], [8.577, 2.847, 9.85], [9.62, 6.403, 2.833], [7.33, 0.896, 7.134], [7.636, 6.506, 0.163], [2.554, 3.674, 2.375], [3.191, 6.927, 6.927], [9.275, 1.353, 4.56], [2.564, 0.688, 5.607], [3.938, 6.043, 0.071]], "Y": [[0.53, 4.888, 5.365], [7.866, 9.441, 2.432], [10.372, 7.176, 8.471]]}}, "structure_relaxed_by_dft": {"cubic_cell_side_angstrom": 10.659, "positions_angstrom": {"N": [[1.541, 1.606, 0.653], [9.536, 4.636, 1.069], [9.416, 1.914, 1.714], [6.337, 3.507, 0.224], [1.42, 0.361, 7.912], [9.722, 9.459, 8.253], [9.644, 3.903, 3.878], [0.145, 10.09, 5.528], [7.378, 3.781, 2.776]], "O": [[1.702, 4.817, 0.361], [10.46, 4.826, 9.165], [4.34, 4.296, 9.091], [7.935, 6.897, 8.28], [3.615, 2.485, 6.801], [3.718, 7.518, 4.563], [9.786, 8.662, 3.417], [2.145, 4.677, 6.839], [10.583, 6.868, 0.153], [3.547, 9.479, 7.243], [1.713, 8.795, 3.53], [4.084, 1.908, 10.149], [8.049, 0.572, 9.54], [7.551, 10.009, 4.636], [0.421, 0.193, 2.834], [7.322, 7.396, 2.413], [7.553, 2.965, 5.516], [4.99, 2.295, 2.416], [5.667, 7.505, 9.561], [8.19, 8.924, 0.02], [2.101, 3.216, 4.739], [10.588, 6.666, 6.427], [7.705, 5.575, 4.96], [6.149, 10.589, 1.888], [3.048, 7.254, 1.954], [3.059, 10.193, 9.899], [5.641, 6.974, 6.882], [1.479, 6.127, 3.812], [9.666, 1.335, 7.013], [4.815, 4.774, 2.037], [6.234, 2.523, 8.474], [6.63, 9.225, 7.705], [4.463, 0.278, 4.07], [10.263, 10.406, 0.28], [3.66, 0.215, 1.554], [1.8, 8.225, 8.779], [4.349, 4.681, 5.367]], "Si": [[4.883, 0.657, 2.582], [2.401, 9.743, 8.377], [9.062, 9.989, 9.771], [2.53, 7.36, 3.478], [7.985, 4.071, 4.411], [0.096, 0.979, 1.335], [3.168, 3.729, 5.904], [6.464, 7.65, 8.124], [5.923, 3.564, 1.845], [0.352, 9.582, 3.953], [5.263, 3.077, 9.653], [10.578, 10.64, 7.231], [2.995, 0.894, 0.234], [0.143, 5.207, 0.075], [9.094, 3.484, 2.232]], "Sr": [[6.15, 4.502, 6.953], [1.477, 8.708, 0.735], [5.303, 9.242, 5.514], [5.618, 6.173, 3.775], [2.024, 3.098, 8.799], [5.879, 10.053, 10.09], [8.722, 8.264, 5.915], [8.585, 2.845, 9.875], [9.567, 6.387, 2.895], [7.322, 0.894, 7.136], [7.656, 6.509, 0.153], [2.556, 3.662, 2.385], [3.169, 6.937, 6.88], [9.26, 1.327, 4.538], [2.571, 0.707, 5.596], [3.952, 6.027, 0.079]], "Y": [[0.513, 4.898, 5.381], [7.865, 9.419, 2.473], [10.338, 7.172, 8.487]]}}, "run_times": ["a learned potential's quench at 7 K/ps in LAMMPS, 4 melts to a run, 4 runs (396 to 400 atoms): 2,605 to 2,645 s each on 4 vCPUs (AMD EPYC).", "a learned potential's quench of 6 small cells in LAMMPS (80 atoms): 163 s on 4 vCPUs (AMD EPYC).", "r²SCAN relaxation, 6 runs (77 to 80 atoms): 28 to 72 s each on 16 vCPUs (AMD EPYC, Intel Xeon).", "r²SCAN single point, 6 runs (77 to 80 atoms): 7 to 14 s each on 16 vCPUs (AMD EPYC, Intel Xeon).", "HSE06 single point, 6 runs (77 to 80 atoms): 18 to 27 s each on 16 vCPUs (Intel Xeon)."]}